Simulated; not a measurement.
{"property": "local vibrational modes of a defect", "host": "hexagonal La₂O₃", "formula": "La2O3", "defect": "Si on a site of La", "symbol": "Si_La", "charge": "-1", "space_group_of_the_host": "P-3m1", "series": ["Local modes of an atom on a site of La in hexagonal La₂O₃", "Local modes of Si_La in hexagonal La₂O₃, by charge", "Local modes of Si_La(-1) across hosts"], "method": "Every value is calculated by DFT, and not measured, in the plane-wave PAW program VASP 6.6.1, and is in the meta-GGA r²SCAN unless it's under another method's name. The cell has 70 sites, on the lattice of r²SCAN in our DFT code, with one mean-value k-point, a cutoff of 500 eV and the PAW files La_GW, O_GW_new and Si. Its charge has a uniform background, and its forces no correction for that. Each run began with a rough one in PBEsol, from neutral atoms, whose mismatch in charge can set off a BRMIX warning there. The form and spin that it starts from were the lowest at this charge in HSE06, in a search of many sites, shapes and spins in our DFT code, on an earlier build, in which this charge is stable for some Fermi levels. That leaves out states whose carrier spreads into the host's bands. Such a search misses a lower form in about 4% of cases. r²SCAN relaxed that start, and moved the light atom (Si#1) by ±0.02 Å along three axes. The other force constants began as the perfect supercell's in r²SCAN, with guessed springs for new bonds. Those that a local mode needs were then calculated, by further moves along it, until at least 95% of it lay along calculated moves. That analysis is by our own code. To compare methods, the screened hybrid HSE06 and the GGAs PBEsol and RPBE were each set to relax the defect in that cell, and to move it there along the highest of those modes, up to three (only the highest of a degenerate set), allowing for a small change in their shape. All keep that one lattice. Each method's own would change its values. There is no dispersion term, spin–orbit coupling, temperature or zero-point expansion of the lattice.", "lab_check": "For modes of heavier atoms, r²SCAN passed a check against 45 measured lines in semiconductors, with none in an oxide. It found no mode for one. Its harmonic values of the rest were 2.0% off on average and 9% at worst, and its changes between defects in one host were 8% off, with the right sign in 269 of the 270 that were over 3%. HSE06 was about 2% off, and PBEsol and RPBE 3 to 4% too low. Over both H and heavier atoms, 45 isotope shifts were 4.6% off. Most of the measured lines were read in abstracts, reviews and tables, and no mode in a gap of the host's bands was among them.", "known_error": "In 95 defects in oxides, nitrides and other crystals with wide gaps, a cell of about twice this size changed local modes by 0.5% on average and 2.6% at most, but for one that relaxed otherwise. A 2×2×2 k-mesh changed those of about 120 defects by 0.2% on average and 3% at most. Harder PAW files at 950 eV changed 115 defects' modes by 0.5% on average and 7% at most. Moving every atom changed three defects' by at most 0.2%. A mode near a band's edge can count as local in one cell and not in another, and one can be missed if it's weakly localised, above all in a gap, or if it lies mostly on a displaced neighbour. Under 1,000 cm⁻¹ HSE06's values, which come from its forces, are now and then rough. ", "definitions": "A local mode here lies outside the perfect crystal's phonon bands (over 1% above their top, or in a gap and 2.5% clear of them), and has at least 30% of its kinetic energy on the light atoms and their neighbours. The defect's other atoms may have modes of their own, which are given apart, and only where they were calculated and lie over 2% above the bands. The point group is that of the atoms within about 3 Å of the defect, to 0.05 Å. Modes that it makes degenerate are given as one, at their mean, since the cell's shape and its k-points can split them, and can lower the point group too. Wavenumbers are harmonic unless they're called anharmonic, and are for each element's commonest isotope. Whether a mode shows in infrared absorption or Raman scattering isn't calculated. A light atom's force constants and own wavenumbers are with every other atom held, along its three principal axes, and aren't lines of a spectrum. Its quartiles are those of the wavenumbers among which its kinetic energy along that axis is shared once all atoms move. Inside the host's bands these are rough, since they rest mostly on the perfect crystal's force constants, and are no sharp lines. A small v is a vacancy.", "notes": ["In the search r²SCAN preferred a somewhat different structure, so in r²SCAN this one may be metastable."], "structure_in_r²SCAN": {"shape": "One Si lies 0.94 Å from a 7-fold site of La, with 3 O at 1.73 to 1.81 Å. Of the host's other atoms, these have drawn together: O–La from 3.68 to 2.70 Å.", "point_group": "Cs", "atoms_Å": {"Si#1": "0.000 0.000 0.000", "O#2": "-0.921 1.097 -0.962", "O#3": "0.475 -1.356 -0.956", "O#4": "-1.343 -0.782 0.922", "O#5": "0.775 0.458 -3.715"}, "largest_force_left_eV/Å": 0.004}, "electrons_in_r²SCAN": {"net_spin_μB": 0, "least_gap_within_one_spin_at_the_k_point_eV": 2.14, "energies_of_other_net_spins_above_it_unrelaxed_eV": {"2 μB": 2.4}}, "top_of_the_host's_phonon_bands_in_r²SCAN": "552 cm⁻¹, from the force constants of a perfect cell of 120 sites. Those lack the long-range field of the longest longitudinal optical waves, which may lie higher, or in a gap. Without that field a gap among the optical bands can also close, and a mode in it then isn't listed.", "local_modes": [{"r²SCAN_wavenumber_cm⁻¹": 672, "degeneracy": 1, "lies": "22% above the host's phonon bands", "motion": "It mainly stretches O#3–Si#1.", "shares_of_its_kinetic_energy": {"O#3": 0.45, "Si#1": 0.29, "O#2": 0.17, "O#4": 0.04}, "moves_for_a_longest_of_1": {"Si#1": "0.12 0.28 0.53", "O#2": "-0.31 0.32 -0.41", "O#3": "0.24 -0.72 -0.65", "O#4": "-0.24 -0.15 0.06", "O#5": "-0.04 -0.08 0.01"}, "changes_of_bonds_with_those_moves": {"Si#1–O#2": 0.78, "Si#1–O#3": 1.47, "Si#1–O#4": 0.22}, "direction_of_Si#1's_move": "30° from the c axis", "isotopes_in_r²SCAN": [{"change": "³⁰Si in place of ²⁸Si at Si#1", "wavenumber_cm⁻¹": 666, "shift_cm⁻¹": -6.4}, {"change": "¹⁸O in place of ¹⁶O at O#3", "wavenumber_cm⁻¹": 650, "shift_cm⁻¹": -22.6}], "by_method_cm⁻¹": {"r²SCAN": 672, "HSE06": 685, "PBEsol": 632, "RPBE": 642}, "methods'_range_as_%_of_their_mean": 7.9}, {"r²SCAN_wavenumber_cm⁻¹": 667, "degeneracy": 1, "lies": "21% above the host's phonon bands", "shares_of_its_kinetic_energy": {"O#2": 0.4, "Si#1": 0.4, "O#3": 0.12}, "moves_for_a_longest_of_1": {"Si#1": "0.43 -0.60 0.16", "O#2": "-0.51 0.61 -0.61", "O#3": "-0.18 0.42 0.31", "O#4": "-0.10 0.02 0.01", "O#5": "-0.12 0.16 0.01"}, "changes_of_bonds_with_those_moves": {"Si#1–O#2": 1.7, "Si#1–O#3": -1.05}, "direction_of_Si#1's_move": "78° from the c axis", "isotopes_in_r²SCAN": [{"change": "³⁰Si in place of ²⁸Si at Si#1", "wavenumber_cm⁻¹": 658, "shift_cm⁻¹": -8.8}, {"change": "¹⁸O in place of ¹⁶O at O#2", "wavenumber_cm⁻¹": 647, "shift_cm⁻¹": -19.4}], "by_method_cm⁻¹": {"r²SCAN": 667, "HSE06": 669, "PBEsol": 627, "RPBE": 632}, "methods'_range_as_%_of_their_mean": 6.4}], "light_atoms_in_r²SCAN": [{"atom": "Si#1", "neighbours_Å": {"O#2": 1.725, "O#3": 1.726, "O#4": 1.807}, "principal_axes": [{"axis": "-0.51 0.86 -0.02", "force_constant_eV/Å²": 23.5, "own_wavenumber_cm⁻¹": 478, "quartiles_cm⁻¹": [250, 350, 670]}, {"axis": "-0.42 -0.28 -0.86", "force_constant_eV/Å²": 21.8, "own_wavenumber_cm⁻¹": 461, "quartiles_cm⁻¹": [230, 430, 670]}, {"axis": "0.75 0.43 -0.51", "force_constant_eV/Å²": 13.3, "own_wavenumber_cm⁻¹": 359, "quartiles_cm⁻¹": [190, 300, 470]}]}], "bonds_by_method_Å": {"mean from Si#1 to O#2 and O#3": {"r²SCAN": 1.725, "HSE06": 1.725, "PBEsol": 1.746, "RPBE": 1.746}}, "host_crystal": {"primitive_cell_Å": ["3.9352 0.0000 0.0000", "-1.9676 3.4080 0.0000", "0.0000 0.0000 6.1270"], "supercell_matrices": {"70 sites": [[2, -1, 0], [-1, -3, -1], [1, 3, -1]]}}, "run_times": ["r²SCAN relaxation, force constants and local modes, in VASP, in the small cell (70 atoms): 9,476 s on 16 vCPUs (Intel Xeon).", "HSE06 relaxation and displacements, in VASP, in the small cell (70 atoms): 9,940 s on 32 vCPUs (AMD EPYC).", "PBEsol relaxation and displacements, in VASP, in the small cell (70 atoms): 2,552 s on 16 vCPUs (Intel Xeon).", "RPBE relaxation and displacements, in VASP, in the small cell (70 atoms): 2,945 s on 16 vCPUs (Intel Xeon).", "r²SCAN single point at another spin, in VASP, in the small cell (70 atoms): 506 s on 16 vCPUs (AMD EPYC)."]}